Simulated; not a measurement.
{"series": "Light impurities in RuO₂, at Ru vacancies", "what_changes": "the guest", "about": "These values are gathered from the members' own records, and the series may have further members that aren't given here. A pair of members is compared in the methods that have both. The methods disagree on it if two put it in opposite orders, each by more than any stated margin, and it's otherwise too close to tell if one is within that margin. Signs are counted likewise. A percentage is null where the mean size is within the margin. Agreement between methods doesn't show that they're right.", "quantities": [{"quantity": "the static solution energy from the guest's element, with the removed atom going to its own pure element, in eV", "methods_and_checks": ["Calculated in VASP, in an ideal crystal, at r²SCAN's structures, which began from learned potentials' searches. The other methods are single points. We found no sound measurement for this sort of guest and host, so these values are unchecked."], "members": [{"member": "H", "note": "The guest's element is taken as H₂ gas. Its own record lists a doubt.", "r²SCAN": 2.22, "r²SCAN+rVV10": 2.32, "PBEsol": 1.63, "RPBE": 1.25}, {"member": "He", "note": "The guest's element is taken as He gas. Its own record lists a doubt.", "r²SCAN": 4.44, "r²SCAN+rVV10": 4.57, "PBEsol": 3.67, "RPBE": 3.1}, {"member": "B", "note": "The guest's element is taken as α-rhombohedral B. Its own record lists a doubt.", "r²SCAN": -1.12, "r²SCAN+rVV10": -1.07, "PBEsol": -1.2, "RPBE": -1.59}, {"member": "C", "note": "The guest's element is taken as diamond, which is not its standard state. Its own record lists a doubt.", "r²SCAN": 2.14, "r²SCAN+rVV10": 2.26, "PBEsol": 2.01, "RPBE": 1.34}, {"member": "N", "note": "The guest's element is taken as N₂ gas. That vacancy isn't a plain one: with the guest a host atom takes another element's site. Its own record lists a doubt.", "r²SCAN": 5.0, "r²SCAN+rVV10": 4.98, "PBEsol": 3.95, "RPBE": 3.9}, {"member": "F", "note": "The guest's element is taken as F₂ gas. That vacancy isn't a plain one: with the guest a host atom leaves its site. Its own record lists a doubt.", "r²SCAN": 3.39, "r²SCAN+rVV10": 3.42, "PBEsol": 2.92, "RPBE": 2.63}, {"member": "P", "note": "The guest's element is taken as P₂ gas, which is not its standard state. In the lowest interstitial at least one of the host's atoms has left its own site, which may take a high barrier. The values assume that such an atom stays near, though it may go off altogether and leave the guest with a vacancy. By the quicker settings, the guest in the undisturbed crystal lies about 0.7 eV higher, and would have a higher solution energy, a stronger binding to vacancies and perhaps a lower barrier, by up to that much. Its own record lists a doubt.", "r²SCAN": -2.78, "r²SCAN+rVV10": -3.1, "PBEsol": -3.13, "RPBE": -2.02}, {"member": "S", "note": "The guest's element is taken as S₂ gas, which is not its standard state. Its own record lists a doubt.", "r²SCAN": 2.09, "r²SCAN+rVV10": 1.95, "PBEsol": 1.52, "RPBE": 1.87}, {"member": "Cl", "note": "The guest's element is taken as Cl₂ gas. Its own record lists a doubt.", "r²SCAN": 5.74, "r²SCAN+rVV10": 5.61, "PBEsol": 4.81, "RPBE": 5.11}, {"member": "Ar", "note": "The guest's element is taken as Ar gas. Its own record lists a doubt.", "r²SCAN": 7.44, "r²SCAN+rVV10": 7.4, "PBEsol": 6.45, "RPBE": 6.44}, {"member": "Br", "note": "The guest's element is taken as Br₂ gas, which is not its standard state. Its own record lists a doubt.", "r²SCAN": 5.79, "r²SCAN+rVV10": 5.6, "PBEsol": 4.69, "RPBE": 5.21}, {"member": "I", "note": "The guest's element is taken as I₂ gas, which is not its standard state. In the lowest interstitial at least one of the host's atoms has left its own site, which may take a high barrier. The values assume that such an atom stays near, though it may go off altogether and leave the guest with a vacancy. By the quicker settings, the guest in the undisturbed crystal lies about 1.1 eV higher, and would have a higher solution energy, a stronger binding to vacancies and perhaps a lower barrier, by up to that much. Its own record lists a doubt.", "r²SCAN": 4.19, "r²SCAN+rVV10": 3.93, "PBEsol": 3.62, "RPBE": 4.22}], "agreement": {"margin": 0.03, "all methods": {"on_each_member's_sign": {"agree": 12, "disagree": 0}, "on_each_pair's_order": {"agree": 60, "disagree": 6}}, "r²SCAN+rVV10 against r²SCAN": {"on_each_member's_sign": {"agree": 12, "disagree": 0}, "on_each_pair's_order": {"agree": 65, "disagree": 0, "too_close_to_tell": 1}, "mean_difference": -0.0558, "mean_absolute_difference_as_percent_of_the_mean_size": 3.3, "mean_absolute_difference_in_changes_between_members_as_percent_of_their_mean_size": 5.3}, "PBEsol against r²SCAN": {"on_each_member's_sign": {"agree": 12, "disagree": 0}, "on_each_pair's_order": {"agree": 64, "disagree": 2}, "mean_difference": -0.633, "mean_absolute_difference_as_percent_of_the_mean_size": 16.4, "mean_absolute_difference_in_changes_between_members_as_percent_of_their_mean_size": 12.1}, "RPBE against r²SCAN": {"on_each_member's_sign": {"agree": 12, "disagree": 0}, "on_each_pair's_order": {"agree": 61, "disagree": 5}, "mean_difference": -0.59, "mean_absolute_difference_as_percent_of_the_mean_size": 18.7, "mean_absolute_difference_in_changes_between_members_as_percent_of_their_mean_size": 18.9}}}, {"quantity": "the static binding energy of an interstitial guest to the vacancy, positive where they attract, in eV", "methods_and_checks": ["Calculated in VASP, in an ideal crystal, at r²SCAN's structures, which began from learned potentials' searches. The other methods are single points. We found no sound measurement for this sort of guest and host, so these values are unchecked."], "members": [{"member": "H", "note": "Its own record lists a doubt.", "r²SCAN": 1.33, "r²SCAN+rVV10": 1.38, "PBEsol": 1.24, "RPBE": 1.06}, {"member": "He", "note": "Its own record lists a doubt.", "r²SCAN": 1.53, "r²SCAN+rVV10": 1.51, "PBEsol": 1.49, "RPBE": 1.56}, {"member": "B", "note": "Its own record lists a doubt.", "r²SCAN": 2.86, "r²SCAN+rVV10": 3.02, "PBEsol": 2.73, "RPBE": 2.26}, {"member": "C", "note": "Its own record lists a doubt.", "r²SCAN": 4.23, "r²SCAN+rVV10": 4.37, "PBEsol": 4.08, "RPBE": 3.69}, {"member": "N", "note": "That vacancy isn't a plain one: with the guest a host atom takes another element's site. Its own record lists a doubt.", "r²SCAN": 2.75, "r²SCAN+rVV10": 2.79, "PBEsol": 2.72, "RPBE": 2.59}, {"member": "F", "note": "That vacancy isn't a plain one: with the guest a host atom leaves its site. Its own record lists a doubt.", "r²SCAN": 2.16, "r²SCAN+rVV10": 2.1, "PBEsol": 1.88, "RPBE": 1.96}, {"member": "P", "note": "In the lowest interstitial at least one of the host's atoms has left its own site, which may take a high barrier. The values assume that such an atom stays near, though it may go off altogether and leave the guest with a vacancy. By the quicker settings, the guest in the undisturbed crystal lies about 0.7 eV higher, and would have a higher solution energy, a stronger binding to vacancies and perhaps a lower barrier, by up to that much. Its own record lists a doubt.", "r²SCAN": 5.48, "r²SCAN+rVV10": 5.86, "PBEsol": 5.44, "RPBE": 3.89}, {"member": "S", "note": "Its own record lists a doubt.", "r²SCAN": 4.54, "r²SCAN+rVV10": 4.77, "PBEsol": 4.55, "RPBE": 3.66}, {"member": "Cl", "note": "Its own record lists a doubt.", "r²SCAN": 3.23, "r²SCAN+rVV10": 3.38, "PBEsol": 3.23, "RPBE": 2.53}, {"member": "Ar", "note": "Its own record lists a doubt.", "r²SCAN": 5.03, "r²SCAN+rVV10": 5.17, "PBEsol": 4.82, "RPBE": 4.28}, {"member": "Br", "note": "Its own record lists a doubt.", "r²SCAN": 4.8, "r²SCAN+rVV10": 4.99, "PBEsol": 4.8, "RPBE": 3.88}, {"member": "I", "note": "In the lowest interstitial at least one of the host's atoms has left its own site, which may take a high barrier. The values assume that such an atom stays near, though it may go off altogether and leave the guest with a vacancy. By the quicker settings, the guest in the undisturbed crystal lies about 1.1 eV higher, and would have a higher solution energy, a stronger binding to vacancies and perhaps a lower barrier, by up to that much. Its own record lists a doubt.", "r²SCAN": 6.36, "r²SCAN+rVV10": 6.55, "PBEsol": 6.03, "RPBE": 5.18}], "agreement": {"margin": 0.03, "all methods": {"on_each_member's_sign": {"agree": 12, "disagree": 0}, "on_each_pair's_order": {"agree": 60, "disagree": 3, "too_close_to_tell": 3}}, "r²SCAN+rVV10 against r²SCAN": {"on_each_member's_sign": {"agree": 12, "disagree": 0}, "on_each_pair's_order": {"agree": 66, "disagree": 0}, "mean_difference": 0.132, "mean_absolute_difference_as_percent_of_the_mean_size": 4.0, "mean_absolute_difference_in_changes_between_members_as_percent_of_their_mean_size": 7.0}, "PBEsol against r²SCAN": {"on_each_member's_sign": {"agree": 12, "disagree": 0}, "on_each_pair's_order": {"agree": 64, "disagree": 0, "too_close_to_tell": 2}, "mean_difference": -0.108, "mean_absolute_difference_as_percent_of_the_mean_size": 3.0, "mean_absolute_difference_in_changes_between_members_as_percent_of_their_mean_size": 6.8}, "RPBE against r²SCAN": {"on_each_member's_sign": {"agree": 12, "disagree": 0}, "on_each_pair's_order": {"agree": 61, "disagree": 3, "too_close_to_tell": 2}, "mean_difference": -0.647, "mean_absolute_difference_as_percent_of_the_mean_size": 17.7, "mean_absolute_difference_in_changes_between_members_as_percent_of_their_mean_size": 28.1}}}]}